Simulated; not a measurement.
{"formula": "Ba5Mg19Si12", "space_group": "P-62m", "property": "orbital make-up of the electronic states", "method": {"name": "r²SCAN, with Löwdin's projections of the states", "program": "our DFT code", "known_error": "In our tests on 61 crystals, our DFT code and VASP agreed within 0.05 eV on a centre and 1 point on a share nine times in ten, but another choice of orbitals often changes a share by 10 to 60% of itself, and typically moves a centre by 0.1 eV, or by 0.3 for an early metal's d and 0.7 for a metal's p."}, "notes": ["Our DFT code projects the states on free atoms' orbitals, made orthogonal by Löwdin's method, and our own script averages over energy, so counts and shares are approximate.", "A shell's centre is the mean energy of the middle 80% of its filled states, over all its element's atoms, and its marks are the means around their 10% and 90% points. Its count includes its share of the bonds, so a formally empty shell has one too.", "Energies are from the Fermi level, and states are counted down to −17 eV. A shell may have gaps between its marks, so its centre is a mean and needn't be a level. Weight in a distant band can pull a mark far out, and the centre too.", "Densities of states are of both spins, and are converged to about 5%, except beside narrow peaks and in dips. Those at the Fermi level are averaged over about 0.1 eV, so beside a steep edge they take in its tail.", "The rest of the states lies in shells that aren't named, such as most elements' outer s, or in no orbital, as between the atoms. Most metals' empty p shells aren't projected on, so their neighbours' counts and shares take in part of that weight.", "The empty d shell of Ba is projected on for the shares, and not for the counts.", "The d shell of Ba is wide enough to take in part of the neighbours' states, so its weight at the Fermi level can be too high.", "These states are calculated without spin–orbit coupling, which would split Ba 5p."], "caution": "The crystal's structure or ground state is in some doubt; see the notes after the results.", "values": {"filled_shells": {"Ba 5p": {"electrons_per_atom": 6.0, "centre_eV": -13.8, "lower_mark_eV": -13.9, "upper_mark_eV": -13.3}, "Si 3p": {"electrons_per_atom": 4.5, "centre_eV": -2.13, "lower_mark_eV": -4.1, "upper_mark_eV": -0.7}}, "states_at_the_fermi_level_per_eV_per_atom": 0.033, "mean_states_per_eV_per_atom_in_ranges_from_the_fermi_level": {"−1.5 to 0 eV": 0.39, "−0.3 to 0 eV": 0.11, "0 to 0.3 eV": 0.08, "0 to 1.5 eV": 0.29}, "shares_at_the_fermi_level_percent": {"Si 3p": 46, "Ba 5d": 24, "the rest": 30}, "states_at_the_fermi_level_per_eV_per_atom_of_its_element": {"Ba 5d": 0.058, "Si 3p": 0.046}}, "structure": {"cell": {"a": 14.66, "c": 4.478}, "sites": [["Ba", "2c", "1/3", "2/3", 0], ["Ba", "3g", 0.1898, 0, 0.5], ["Mg", "1a", 0, 0, 0], ["Mg", "3f", 0.5583, 0, 0], ["Mg", "3g", 0.7191, 0, 0.5], ["Mg", "6j", 0.1753, 0.8002, 0], ["Mg", "6k", 0.1233, 0.485, 0.5], ["Si", "3f", 0.3717, 0, 0], ["Si", "3f", 0.8233, 0, 0], ["Si", "6k", 0.1673, 0.6897, 0.5]], "relaxed_in": "r²SCAN", "starting_structure": "a guess, made by putting other elements into another crystal's structure, and relaxing or resizing it with learned potentials"}, "ground_state": {"method": "r²SCAN", "program": "our DFT code", "energy_above_hull_meV_per_atom": 0, "magnetic_order": "none"}, "notes_on_the_results": {"notes": ["Within 1.5 eV of the Fermi level the density of states, per eV and atom and averaged over about 0.1 eV, is highest (0.67) at the lower end of that range. Within 1.5 eV of the Fermi level it is lowest (0.033) at the Fermi level.", "The remaining notes are on the crystal's structure and ground state.", "The ground state's bands, in r²SCAN, touch or overlap only slightly, and that functional can close a real gap."]}, "run_times": {"this_property": ["Our DFT code, r²SCAN single point with density of states, 2 runs (36 atoms, 72 k-points, 540-point k-mesh for the density of states): 3.8 to 4.4 min each on 16 vCPUs (Intel Xeon).", "Of these, the runs added for the analysis of the shells (methods run: r²SCAN) used 61 vCPU-minutes.", "Of these, the runs added for the analysis of the Fermi level (methods run: r²SCAN) used 71 vCPU-minutes.", "A calculation may also rest on runs that weren't added for it."]}}